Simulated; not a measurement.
{"material": "Pnma TlAgTe(001) on P-3m1 HfS₂(0001)", "family": "junctions of semiconductors and insulators", "design": {"substrate": "HfS2", "film": "TlAgTe", "fit": 1}, "method": "One abrupt interface between two stoichiometric slabs in vacuum, at 0 K, with the film strained to the substrate. Indices are on the axes of each space group's standard setting. Each crystal was relaxed beforehand in r²SCAN+rVV10 in VASP. The learned potential PET-MAD ranked its faces and endings, and with D3 chose the arrangement, and but for magnetic metals and some other magnets set the film's thinning and inner displacements and each slab's far face, which DFT holds as they are. r²SCAN+rVV10 in our DFT code (PAW, 480 eV, dipole correction) relaxed up to 6 Å on each side of the interface, and the same atoms of each slab alone, for up to three pairs of endings. The values are those of the pair with the highest work of separation less the cost of its two cuts, which is the potential's less what the bare slabs gain in DFT. Band edges are those of the unstrained bulk crystals in HSE06, plus any spin–orbit shift from r²SCAN in VASP, lined up by the atoms' potentials in each slab's middle, and followed to the interface along any field there.", "check_against_measurements": {"summary": "The valence offsets were compared with published measurements on 103 pairs, whatever face was measured, and the conduction offsets on 40, many of them derived from measured gaps. They were 0.91 and 0.93 eV off (root mean square). Half of the valence offsets were within 0.38 eV, but 19 missed by over 1 eV, and the worst by 3.9 eV. Sorted afterwards, those with a face that is said to be made neutral by a partly filled plane, or with a warning of a field, did no better than predicting no change, and those with a gap of over 6 eV were about 1.2 eV off. The work and the dipole are unchecked. About a fifth of the library was added after this comparison: most of its magnets, ordered alloys and semimetals, every crystal of over 24 atoms, and those with Pr, Nd or a noble gas.", "properties": {"valence offset": {"bar": "missed, with a mean error in a change of 0.92 eV, against a bar of 0.35 and 1.76 for predicting no change", "least_change_taken_as_resolved": "0.95 eV"}, "conduction offset": {"bar": "missed, with a mean error in a change of 0.70 eV, against a bar of 0.35 and 1.42 for predicting no change", "least_change_taken_as_resolved": "0.95 eV"}}}, "warnings": ["Spin–orbit coupling may close or invert TlAgTe's gap, which these edges don't allow for, so they may be out by a few tenths of an eV.", "Nothing tests how far the two crystals would react in time, or whether this interface could be grown. Other faces, endings or oxygen contents can give very different values."], "caution": "Some of these results are doubtful; see the notes after them.", "substrate": {"formula": "HfS2", "space_group": "P-3m1", "lattice_lengths_A": [3.63, 3.63, 5.885], "face": "(0001)", "cells_in_the_ending": 1, "outer_planes_before_relaxing": "S, Hf at 1.4 Å, S at 2.9 Å", "on_the_relaxed_bare_face": "each element's outermost atom lies at a depth of 0.0 Å for S and 1.4 Å for Hf", "hse06_gap_eV": 1.85, "r2scan_rvv10_gap_without_spin_orbit_coupling_eV": 1.33, "spin_orbit_coupling_included": true, "bare_ionisation_energy_eV": 6.81, "bare_electron_affinity_eV": 4.96}, "film": {"formula": "TlAgTe", "space_group": "Pnma", "lattice_lengths_A": [8.725, 4.876, 7.83], "face": "(001)", "cells_in_the_ending": 1, "outer_planes_before_relaxing": "Tl, AgTe at 0.6 Å, AgTe at 2.1 Å, Tl at 2.7 Å", "on_the_relaxed_bare_face": "each element's outermost atom lies at a depth of 0.0 Å for Tl, 0.7 Å for Te and 1.8 Å for Ag", "note": "The lattice lengths are the unstrained crystal's, and the bare levels the strained film's.", "hse06_gap_eV": 0.88, "r2scan_rvv10_gap_without_spin_orbit_coupling_eV": 0.83, "spin_orbit_coupling_included": true, "bare_ionisation_energy_eV": 4.46, "bare_electron_affinity_eV": 3.58}, "fit": "2 cells of TlAgTe(001) on 7 of HfS₂(0001), with [010] along [5-4-10], in 79.9 Å² and 156 atoms; the film is strained by −1.5% and −4.7% in the plane and +4.3% along its normal", "values": {"valence_offset_eV": 1.42, "conduction_offset_eV": 0.45, "work_of_separation_J_per_m2": 0.28, "shortest_distance_across_A": 3.2, "interface_dipole_eV": -0.93, "alignment": "staggered (type II), with the lower conduction edge in HfS₂ and the higher valence edge in TlAgTe"}, "standard_errors": {}, "definitions": {"valence_offset_eV": "The film's valence edge less the substrate's.", "conduction_offset_eV": "The film's conduction edge less the substrate's.", "work_of_separation_J_per_m2": "The energy to part the interface into two relaxed slabs, with the film still strained.", "shortest_distance_across_A": "The shortest distance between an atom of the substrate and one of the film.", "interface_dipole_eV": "How far joining raises the film's levels against the substrate's, from where a common vacuum level puts them."}, "search": ["the learned potential PET-MAD, with D3's dispersion, relaxed 96 placings of 3 pairs of endings, and has a work of separation of 0.34 J/m² for this one", "HfS₂ ends, before relaxing and in one cell of its face, in S, Hf at 1.4 Å, S at 2.9 Å", "TlAgTe ends, before relaxing and in one cell of its face, in Tl, AgTe at 0.6 Å, AgTe at 2.1 Å, Tl at 2.7 Å"], "other_endings": ["in the same DFT with TlAgTe ending in Tl, AgTe at 1.8 Å, which ranks 0.07 J/m² behind: valence offset +1.42 eV, conduction offset +0.45 eV, dipole −1.03 eV and work of separation 0.24 J/m², with a bare ionisation energy of 4.35 eV for TlAgTe and Tl–S nearest across (its joined cell's furthest atom, of Ag, moved 1.30 Å; less sure, for next to no gap in the joined cell, a rearranged joined cell and a rearranged bare slab)", "in the same DFT with TlAgTe ending in AgTe, Tl at 0.7 Å, Tl at 1.9 Å, AgTe at 2.5 Å, which ranks 0.10 J/m² behind: valence offset +1.46 eV, conduction offset +0.50 eV, dipole −0.65 eV and work of separation 0.30 J/m², with a bare ionisation energy of 4.69 eV for TlAgTe and Ag–S nearest across (its joined cell's furthest atom, of Ag, moved 0.46 Å; less sure, for charge in r²SCAN's own bands)"], "bonding": "shortest distance across 3.20 Å (Tl–S, the film's atom first); contacts within 1.17 times their covalent radii and 0.7 Å of both atoms' shortest: none", "structure": {"cell_A": [[-1.815, 9.431, 0.0], [-7.26, -6.287, 0.0], [0.0, 0.0, 60.48]], "symbols": "S Hf S S Hf S S Hf S S Hf S S Hf S S Hf S S Hf S S Hf S S Hf S S Hf S S Hf S S Hf S S Hf S S Hf S S Hf S S Hf S S Hf S S Hf S S Hf S S Hf S S Hf S S Hf S S Hf S S Hf S S Hf S S Hf S S Hf S S Hf S Tl Te Ag Ag Te Tl Tl Te Ag Ag Te Tl Tl Te Ag Ag Te Tl Tl Te Ag Ag Te Tl Tl Te Ag Ag Te Tl Tl Te Ag Ag Te Tl Tl Te Ag Ag Te Tl Tl Te Ag Ag Te Tl Tl Te Ag Ag Te Tl Tl Te Ag Ag Te Tl Tl Te Ag Ag Te Tl Tl Te Ag Ag Te Tl", "substrate_atoms": 84, "positions_from_the_learned_potential_A": [[-3.63, -2.1, 6.54], [-5.45, -3.16, 7.98], [-5.45, -1.06, 9.41], [-3.63, -2.1, 12.43], [-5.44, -3.14, 13.86], [-5.44, -1.05, 15.3], [-3.63, -2.1, 18.31], [-5.44, -3.14, 19.75], [-5.44, -1.05, 21.18], [-3.67, -2.09, 24.15], [-5.5, -3.12, 25.59], [-5.45, -1.02, 27.05], [-5.45, 1.04, 6.54], [-7.27, -0.01, 7.98], [-7.26, 2.09, 9.41], [-5.44, 1.05, 12.43], [-7.26, 0.0, 13.86], [-7.26, 2.1, 15.3], [-5.44, 1.05, 18.31], [-7.26, 0.0, 19.75], [-7.26, 2.1, 21.18], [-5.5, 1.06, 24.17], [-7.3, 0.03, 25.65], [-7.29, 2.13, 27.08], [-1.82, 1.04, 6.54], [-3.64, -0.01, 7.98], [-3.63, 2.09, 9.41], [-1.81, 1.05, 12.43], [-3.63, 0.0, 13.86], [-3.63, 2.1, 15.3], [-1.81, 1.05, 18.31], [-3.63, 0.0, 19.75], [-3.63, 2.1, 21.18], [-1.84, 1.07, 24.17], [-3.66, 0.01, 25.54], [-3.67, 2.1, 27.05], [-3.63, 4.18, 6.54], [-5.45, 3.13, 7.98], [-5.45, 5.23, 9.41], [-3.63, 4.19, 12.43], [-5.44, 3.14, 13.86], [-5.44, 5.24, 15.3], [-3.63, 4.19, 18.31], [-5.44, 3.14, 19.75], [-5.44, 5.24, 21.18], [-3.66, 4.19, 24.17], [-5.49, 3.15, 25.59], [-5.48, 5.27, 27.02], [-7.26, 4.18, 6.54], [-1.82, 9.42, 7.98], [-7.26, -4.2, 9.41], [-7.26, 4.19, 12.43], [0.0, 0.0, 13.86], [-7.26, -4.19, 15.3], [-7.26, 4.19, 18.31], [0.0, 0.0, 19.75], [-7.26, -4.19, 21.18], [-7.29, 4.21, 24.17], [-0.02, 0.03, 25.61], [-7.29, -4.17, 27.05], [-7.26, -2.1, 6.54], [-1.82, 3.13, 7.98], [-1.82, 5.23, 9.41], [-7.26, -2.1, 12.43], [-1.81, 3.14, 13.86], [-1.81, 5.24, 15.3], [-7.26, -2.1, 18.31], [-1.81, 3.14, 19.75], [-1.81, 5.24, 21.18], [-7.3, -2.06, 24.19], [-1.84, 3.16, 25.6], [-1.87, 5.25, 27.06], [-1.82, 7.33, 6.54], [-3.64, 6.27, 7.98], [-1.82, -1.06, 9.41], [-1.81, 7.33, 12.43], [-3.63, 6.29, 13.86], [-1.81, -1.05, 15.3], [-1.81, 7.33, 18.31], [-3.63, 6.29, 19.75], [-1.81, -1.05, 21.18], [-1.83, 7.36, 24.18], [-3.66, 6.29, 25.56], [-1.85, -1.04, 27.01], [-8.09, 3.65, 53.94], [-4.74, -3.04, 53.11], [-3.1, 2.16, 52.11], [-5.35, 4.17, 51.59], [-1.36, 0.05, 51.48], [-6.8, -3.45, 50.57], [-4.53, 6.78, 49.25], [-6.42, 3.97, 48.9], [-0.41, 0.21, 48.78], [-5.32, -3.14, 47.32], [-0.96, 2.55, 47.18], [-2.98, -0.27, 46.57], [-7.98, 3.66, 45.38], [-4.14, -2.95, 44.78], [-2.15, 2.36, 44.63], [-5.3, 4.16, 43.24], [-1.49, 0.04, 43.1], [-6.74, -3.43, 42.5], [-4.47, 6.78, 41.29], [-6.48, 3.97, 40.69], [-0.31, 0.23, 40.55], [-5.32, -3.14, 39.16], [-0.96, 2.55, 39.01], [-2.98, -0.27, 38.41], [-7.98, 3.66, 37.21], [-4.14, -2.95, 36.61], [-2.15, 2.36, 36.47], [-5.37, 4.15, 35.02], [-1.43, 0.04, 34.92], [-6.79, -3.44, 34.51], [-4.5, 6.78, 33.17], [-6.33, 3.97, 32.36], [-0.29, 0.24, 32.18], [-6.2, -3.34, 31.64], [-1.5, 2.44, 30.75], [-3.21, -0.25, 29.79], [-7.18, -1.07, 53.94], [-5.65, 1.67, 53.11], [-4.01, 6.87, 52.11], [-4.44, -0.54, 51.59], [-2.26, 4.77, 51.48], [-7.7, 1.27, 50.57], [-3.63, 2.06, 49.25], [-5.51, -0.74, 48.9], [-1.31, 4.93, 48.78], [-6.23, 1.57, 47.32], [-1.87, 7.26, 47.18], [-3.88, 4.45, 46.57], [-7.07, -1.05, 45.38], [-5.05, 1.76, 44.78], [-3.06, 7.07, 44.63], [-4.4, -0.56, 43.24], [-2.4, 4.75, 43.1], [-7.65, 1.28, 42.5], [-3.56, 2.07, 41.29], [-5.58, -0.75, 40.69], [-1.21, 4.94, 40.55], [-6.23, 1.57, 39.16], [-1.87, 7.26, 39.01], [-3.88, 4.45, 38.41], [-7.07, -1.05, 37.21], [-5.05, 1.76, 36.61], [-3.06, 7.07, 36.47], [-4.46, -0.57, 35.04], [-2.33, 4.76, 34.91], [-7.69, 1.28, 34.49], [-3.58, 2.06, 33.19], [-5.47, -0.73, 32.4], [-1.19, 4.98, 32.16], [-7.16, 1.39, 31.6], [-2.45, 7.19, 30.71], [-3.97, 4.38, 29.75]], "relaxed_positions_A": [[-3.63, -2.1, 6.54], [-5.45, -3.16, 7.98], [-5.45, -1.06, 9.41], [-3.63, -2.1, 12.43], [-5.44, -3.14, 13.86], [-5.44, -1.05, 15.3], [-3.63, -2.1, 18.31], [-5.44, -3.14, 19.75], [-5.44, -1.05, 21.18], [-3.67, -2.08, 24.2], [-5.49, -3.13, 25.65], [-5.45, -1.03, 27.11], [-5.45, 1.04, 6.54], [-7.27, -0.01, 7.98], [-7.26, 2.09, 9.41], [-5.44, 1.05, 12.43], [-7.26, 0.0, 13.86], [-7.26, 2.1, 15.3], [-5.44, 1.05, 18.31], [-7.26, 0.0, 19.75], [-7.26, 2.1, 21.18], [-5.49, 1.06, 24.21], [-7.29, 0.02, 25.69], [-7.29, 2.12, 27.12], [-1.82, 1.04, 6.54], [-3.64, -0.01, 7.98], [-3.63, 2.09, 9.41], [-1.81, 1.05, 12.43], [-3.63, 0.0, 13.86], [-3.63, 2.1, 15.3], [-1.81, 1.05, 18.31], [-3.63, 0.0, 19.75], [-3.63, 2.1, 21.18], [-1.84, 1.07, 24.21], [-3.66, 0.01, 25.61], [-3.66, 2.1, 27.1], [-3.63, 4.18, 6.54], [-5.45, 3.13, 7.98], [-5.45, 5.23, 9.41], [-3.63, 4.19, 12.43], [-5.44, 3.14, 13.86], [-5.44, 5.24, 15.3], [-3.63, 4.19, 18.31], [-5.44, 3.14, 19.75], [-5.44, 5.24, 21.18], [-3.66, 4.19, 24.21], [-5.48, 3.15, 25.64], [-5.47, 5.26, 27.08], [-7.26, 4.18, 6.54], [-1.82, 9.42, 7.98], [-7.26, -4.2, 9.41], [-7.26, 4.19, 12.43], [0.0, 0.0, 13.86], [-7.26, -4.19, 15.3], [-7.26, 4.19, 18.31], [0.0, 0.0, 19.75], [-7.26, -4.19, 21.18], [-7.29, 4.21, 24.21], [-0.02, 0.02, 25.65], [-7.29, -4.18, 27.09], [-7.26, -2.1, 6.54], [-1.82, 3.13, 7.98], [-1.82, 5.23, 9.41], [-7.26, -2.1, 12.43], [-1.81, 3.14, 13.86], [-1.81, 5.24, 15.3], [-7.26, -2.1, 18.31], [-1.81, 3.14, 19.75], [-1.81, 5.24, 21.18], [-7.29, -2.07, 24.23], [-1.84, 3.16, 25.65], [-1.87, 5.25, 27.11], [-1.82, 7.33, 6.54], [-3.64, 6.27, 7.98], [-1.82, -1.06, 9.41], [-1.81, 7.33, 12.43], [-3.63, 6.29, 13.86], [-1.81, -1.05, 15.3], [-1.81, 7.33, 18.31], [-3.63, 6.29, 19.75], [-1.81, -1.05, 21.18], [-1.82, 7.35, 24.22], [-3.65, 6.3, 25.61], [-1.85, -1.04, 27.07], [-8.05, 3.66, 53.86], [-4.69, -3.03, 53.03], [-3.06, 2.17, 52.04], [-5.3, 4.18, 51.51], [-1.31, 0.06, 51.4], [-6.75, -3.44, 50.49], [-4.49, 6.79, 49.17], [-6.37, 3.98, 48.82], [-0.36, 0.22, 48.7], [-5.28, -3.14, 47.25], [-0.91, 2.56, 47.1], [-2.93, -0.26, 46.49], [-7.93, 3.67, 45.3], [-4.09, -2.94, 44.7], [-2.11, 2.37, 44.55], [-5.26, 4.16, 43.16], [-1.45, 0.05, 43.02], [-6.69, -3.42, 42.42], [-4.42, 6.79, 41.22], [-6.44, 3.98, 40.61], [-0.26, 0.24, 40.47], [-5.28, -3.14, 39.08], [-0.91, 2.56, 38.93], [-2.93, -0.26, 38.33], [-7.93, 3.67, 37.13], [-4.09, -2.94, 36.53], [-2.11, 2.37, 36.39], [-5.42, 4.14, 34.93], [-1.42, 0.04, 34.84], [-6.77, -3.43, 34.43], [-4.49, 6.79, 33.09], [-6.33, 3.95, 32.26], [-0.35, 0.22, 32.13], [-6.18, -3.35, 31.58], [-1.44, 2.44, 30.63], [-3.14, -0.23, 29.88], [-7.14, -1.06, 53.86], [-5.6, 1.68, 53.03], [-3.96, 6.88, 52.04], [-4.39, -0.53, 51.51], [-2.22, 4.77, 51.4], [-7.66, 1.28, 50.49], [-3.58, 2.07, 49.17], [-5.47, -0.73, 48.82], [-1.27, 4.94, 48.7], [-6.18, 1.58, 47.25], [-1.82, 7.27, 47.1], [-3.84, 4.45, 46.49], [-7.02, -1.04, 45.3], [-5.0, 1.77, 44.7], [-3.01, 7.08, 44.55], [-4.35, -0.55, 43.16], [-2.35, 4.76, 43.02], [-7.6, 1.29, 42.42], [-3.51, 2.08, 41.22], [-5.53, -0.74, 40.61], [-1.17, 4.95, 40.47], [-6.18, 1.58, 39.08], [-1.82, 7.27, 38.93], [-3.84, 4.45, 38.33], [-7.02, -1.04, 37.13], [-5.0, 1.77, 36.53], [-3.01, 7.08, 36.39], [-4.52, -0.57, 34.93], [-2.33, 4.76, 34.83], [-7.67, 1.29, 34.44], [-3.56, 2.07, 33.1], [-5.47, -0.73, 32.28], [-1.28, 4.97, 32.1], [-7.18, 1.38, 31.56], [-2.43, 7.19, 30.59], [-3.94, 4.38, 29.84]], "largest_force_eV_per_A": 0.064}, "notes_on_the_results": {"warnings": ["The joined cell has rearranged, moving an atom of Ag in TlAgTe by 1.2 Å, and another search could end elsewhere.", "Alone, the slab of TlAgTe has rearranged, moving an atom of Ag by 1.2 Å, much as in the joined cell. Its bare levels are that slab's, and the work is measured against it."]}, "run_times": ["structure search with the learned potential PET-MAD and D3 (156 atoms): 359 s on 16 vCPUs (AMD EPYC).", "r²SCAN+rVV10 potentials and edges of a bulk crystal in our DFT code, 2 runs (3 to 12 atoms): 5 to 13 s each on 16 vCPUs (AMD EPYC).", "HSE06 band edges of a bulk crystal in our DFT code, 2 runs (3 to 12 atoms): 8 to 20 s each on 16 vCPUs (AMD EPYC).", "r²SCAN+rVV10 relaxation of a slab in our DFT code, 7 runs (72 to 156 atoms): 29 to 778 s each on 16 vCPUs (AMD EPYC, Intel Xeon).", "r²SCAN+rVV10 single point of a slab in our DFT code, 3 runs (156 atoms): 307 to 442 s each on 60 vCPUs (Intel Xeon).", "r²SCAN+rVV10 single point of a slab in our DFT code, 4 runs (72 to 84 atoms): 136 to 191 s each on 16 vCPUs (Intel Xeon)."]}